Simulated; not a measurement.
{"formula": "K2AtCl", "space_group": "R-3m", "property": "orbital make-up of the electronic states", "method": {"name": "r²SCAN+rVV10, with Löwdin's projections of the states", "program": "our DFT code", "known_error": "In our tests on 61 crystals, our DFT code and VASP agreed within 0.05 eV on a centre and 1 point on a share nine times in ten, but another choice of orbitals often changes a share by 10 to 60% of itself, and typically moves a centre by 0.1 eV, or by 0.3 for an early metal's d and 0.7 for a metal's p."}, "notes": ["Our DFT code projects the states on free atoms' orbitals, made orthogonal by Löwdin's method, and our own script averages over energy, so counts and shares are approximate.", "A shell's centre is the mean energy of the middle 80% of its filled states, over all its element's atoms, and its marks are the means around their 10% and 90% points. Its count includes its share of the bonds, so a formally empty shell has one too.", "Energies are from the valence-band top, and states are counted down to −17 eV. A shell may have gaps between its marks, so its centre is a mean and needn't be a level. Weight in a distant band can pull a mark far out, and the centre too.", "The shares of the highest filled and the lowest empty state are means over any states that are degenerate with them. Those within 0.3 eV can differ, since a flatter band nearby can outweigh that state.", "These states are calculated without spin–orbit coupling, which would split At 6p.", "The remaining notes are on the crystal's structure and ground state.", "Nearly all the compounds of At from which the hull is built are copies of like elements' compounds, so a missing competing phase is likelier than usual.", "Spin–orbit coupling, left out unless a result names it, is strong in At. In our r²SCAN tests it raised four astatides' formation energies by 0.2 eV per At atom, lowered KAtF₄'s by as much, and narrowed the astatides' gaps by up to 0.9 eV.", "The gap in r²SCAN+rVV10 is typically 20 to 30% too narrow, by our tests.", "With spin–orbit coupling a gap in r²SCAN+rVV10 is usually too narrow, so it needn't be nearer the real one than the gap without."], "caution": "Some of these results are doubtful; see the notes after them.", "structure": {"cell": {"a": 4.722, "c": 23.387}, "sites": [["K", "6c", 0, 0, 0.2376], ["At", "3a", 0, 0, 0], ["Cl", "3b", 0, 0, 0.5]], "relaxed_in": "r²SCAN+rVV10", "starting_structure": "a guess, made by putting other elements into another crystal's structure, with its cell estimated from like compounds, by learned potentials and a fit to DFT's volumes"}, "values": {"filled_shells": {"K 3p": {"electrons_per_atom": 6.0, "centre_eV": -12.86, "lower_mark_eV": -13.0, "upper_mark_eV": -12.7}, "At 6p": {"electrons_per_atom": 5.7, "centre_eV": -0.8, "lower_mark_eV": -1.3, "upper_mark_eV": -0.2}, "Cl 3p": {"electrons_per_atom": 5.8, "centre_eV": -2.34, "lower_mark_eV": -2.6, "upper_mark_eV": -2.2}}, "shares_within_0.3_eV_of_the_valence_band_top_percent": {"At 6p": 98, "the rest": 1}, "shares_within_0.3_eV_of_the_conduction_band_bottom_percent": {"At 6p": 2, "Cl 3p": 1, "the rest": 98}, "shares_of_the_highest_filled_state_percent": {"At 6p": 98, "Cl 3p": 1, "the rest": 1}, "shares_of_the_lowest_empty_state_percent": {"the rest": 100}}, "ground_state": {"method": "r²SCAN+rVV10", "program": "our DFT code", "energy_above_hull_meV_per_atom": 26, "magnetic_order": "none"}, "notes_on_the_results": {"notes": ["The highest energy at which K 3p holds most of the states is −12.56 eV, and the next band begins 9.85 eV above that.", "The rest of the states lies in shells that aren't named, such as most elements' outer s, or in no orbital, as between the atoms. At the conduction-band bottom it is so large that the named shells are a poor description. Most metals' empty p shells aren't projected on, so their neighbours' counts and shares take in part of that weight."]}, "run_times": {"this_property": ["Our DFT code, r²SCAN+rVV10 single point with density of states (4 atoms, 6×6×6 k-mesh, 14×14×14 k-mesh for the density of states): 8 s on 16 vCPUs (Intel Xeon)."]}}